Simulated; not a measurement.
{"material": "Im-3m Ra(110) on P2₁/m HfS₃(001)", "family": "metals on semiconductors and insulators", "design": {"substrate": "HfS3", "film": "Ra", "fit": 1}, "method": "One abrupt interface between two stoichiometric slabs in vacuum, at 0 K, with the film strained to the substrate. Indices are on the axes of each space group's standard setting. Each crystal was relaxed beforehand in r²SCAN+rVV10 in VASP. The learned potential PET-MAD ranked its faces and endings, and with D3 chose the arrangement, and but for magnetic metals and some other magnets set the film's thinning and inner displacements and each slab's far face, which DFT holds as they are. r²SCAN+rVV10 in our DFT code (PAW, 480 eV, dipole correction) relaxed up to 6 Å on each side of the interface, and the same atoms of each slab alone, for up to three pairs of endings. The values are those of the pair with the highest work of separation less the cost of its two cuts, which is the potential's less what the bare slabs gain in DFT. Band edges are those of the unstrained bulk crystals in HSE06, plus any spin–orbit shift from r²SCAN in VASP, lined up by the atoms' potentials in each slab's middle, and followed to the interface along any field there.", "check_against_measurements": {"summary": "The barriers were compared with published measurements on 249 pairs, whatever face was measured and with a pair's two barriers related by its measured gap, and were 0.45 eV off for electrons and 0.53 for holes (root mean square), with the largest misses on wide gaps. Their differences between two substrates under one metal beat predicting none, though for electrons only narrowly without the gaps of over 5 eV, but those between two metals on one substrate didn't: they were 0.44 eV off against 0.38, though 70% of those measured at 0.2 eV or more had the right sign. The works were compared with those of 62 pairs, mostly from liquid drops on ceramics or glass and then raised by 28% (the median by which the solid metals' calculated surface energies exceed their liquids' measured surface tensions), and were 0.76 J/m² too high on average, most of all on nitrides, SiC and diamond, and their differences were worse than predicting none (1.04 against 0.54 J/m²). The dipole is unchecked. Where two metals' barriers were calculated to differ by 0.65 eV or more, the measured difference was typically a third of that, so a ranking of metals is the calculation's, and may not hold in real contacts. The 25 electron barriers that were calculated at 0.6 eV or less, with 1.5 eV or more for holes, were 0.5 eV too low on average. About a fifth of the library was added after this comparison: most of its magnets, ordered alloys and semimetals, every crystal of over 24 atoms, and those with Pr, Nd or a noble gas. Eleven electron barriers with those metals, seven of them Cr's, were then 0.77 eV off, or 0.43 without Cr on BN, which was 2.2 eV too low. Three more were stopped unfinished.", "properties": {"electron barrier": {"bar": "missed, with an error in a change of substrate of 0.63 eV, against a bar of 0.40 and 1.31 for predicting no change", "least_change_taken_as_resolved": "0.65 eV"}, "hole barrier": {"bar": "missed, with an error in a change of substrate of 0.80 eV, against a bar of 0.40 and 1.71 for predicting no change", "least_change_taken_as_resolved": "0.8 eV"}}, "failed": {"a barrier's change between two metals on one substrate": "an error of 0.44 eV, against a bar of 0.40 and 0.38 for predicting no change", "work of separation": "an error in a change of 1.04 J/m², against a bar of 0.45 and 0.54 for predicting no change"}}, "known_limit": "Against measurements of liquid metals on crystals with a gap, this method's works of separation did worse than predicting no change. They are those of ideal, clean faces, and can be many times the measured ones, above all on diamond, SiC and nitrides.", "warnings": ["Nothing tests how far the two crystals would react in time, or whether this interface could be grown. Other faces, endings or oxygen contents can give very different values."], "caution": "Some of these results are doubtful; see the notes after them.", "substrate": {"formula": "HfS3", "space_group": "P2_1/m", "lattice_lengths_A": [5.096, 3.591, 8.996], "face": "(001)", "cells_in_the_ending": 1, "outer_planes_before_relaxing": "S₂, Hf at 1.6 Å, S at 2.5 Å", "on_the_relaxed_bare_face": "each element's outermost atom lies at a depth of 0.0 Å for S and 1.6 Å for Hf", "hse06_gap_eV": 1.94, "r2scan_rvv10_gap_without_spin_orbit_coupling_eV": 1.41, "spin_orbit_coupling_included": true, "bare_ionisation_energy_eV": 6.54, "bare_electron_affinity_eV": 4.61}, "film": {"formula": "Ra", "space_group": "Im-3m", "lattice_lengths_A": [5.197, 5.197, 5.197], "face": "(110)", "cells_in_the_ending": 1, "outer_planes_before_relaxing": "Ra, Ra at 3.7 Å", "note": "The lattice lengths are the unstrained crystal's, and the bare levels the strained film's.", "bare_work_function_eV": 2.38}, "fit": "2 cells of Ra(110) on 2 of HfS₃(001), with [001] along [100], in 36.6 Å² and 56 atoms; the film is strained by −1.9% and −2.3% in the plane and +0.3% along its normal", "values": {"electron_barrier_eV": 0.12, "hole_barrier_eV": 1.82, "work_of_separation_J_per_m2": 1.86, "shortest_distance_across_A": 3.13, "interface_dipole_eV": -2.35}, "standard_errors": {"electron_barrier_eV": 0.2, "hole_barrier_eV": 0.2, "interface_dipole_eV": 0.2}, "definitions": {"electron_barrier_eV": "The substrate's conduction edge less the Fermi level.", "hole_barrier_eV": "The Fermi level less the substrate's valence edge.", "work_of_separation_J_per_m2": "The energy to part the interface into two relaxed slabs, with the film still strained.", "shortest_distance_across_A": "The shortest distance between an atom of the substrate and one of the film.", "interface_dipole_eV": "How far joining raises the film's levels against the substrate's, from where a common vacuum level puts them.", "standard_errors": "Rough allowances for tied endings, a field in a slab, charge in r²SCAN's bands or a semimetal's gap on the k-mesh. They aren't statistical, and leave out the method's own error."}, "search": ["the learned potential PET-MAD, with D3's dispersion, relaxed 32 placings, and has a work of separation of 1.91 J/m² for this one", "HfS₃ ends, before relaxing and in one cell of its face, in S₂, Hf at 1.6 Å, S at 2.5 Å"], "other_endings": [], "bonding": "shortest distance across 3.13 Å (Ra–S, the film's atom first); contacts within 1.17 times their covalent radii and 0.7 Å of both atoms' shortest: Ra–S 21.9 per nm² at 3.13–3.23 Å, Ra–Hf 2.7 per nm² at 3.88 Å", "structure": {"cell_A": [[0.0, 5.096, 0.0], [-7.182, 0.0, 0.0], [0.0, 0.0, 50.4]], "symbols": "S S Hf S S Hf S S S S Hf S S Hf S S S S Hf S S Hf S S S S Hf S S Hf S S S S Hf S S Hf S S S S Hf S S Hf S S Ra Ra Ra Ra Ra Ra Ra Ra", "substrate_atoms": 48, "positions_from_the_learned_potential_A": [[-2.69, 4.94, 6.62], [-2.7, 1.92, 6.63], [-0.9, 0.88, 8.18], [-0.9, 3.43, 9.08], [-2.69, 0.87, 10.03], [-2.69, 3.42, 10.93], [-0.9, 2.38, 12.47], [-0.9, 4.45, 12.49], [-2.69, 1.02, 15.53], [-2.69, 3.1, 15.54], [-0.9, 2.05, 17.09], [-0.9, 4.6, 17.99], [-2.69, 2.05, 18.94], [-2.69, 4.6, 19.84], [-0.9, 3.56, 21.39], [-0.9, 0.54, 21.4], [-2.69, 2.2, 24.45], [-2.69, 4.28, 24.46], [-0.9, 3.23, 26.01], [-0.88, 0.68, 26.95], [-2.69, 3.23, 27.83], [-2.69, 0.69, 28.76], [-0.92, 4.52, 30.28], [-0.92, 1.95, 30.27], [-6.28, 4.94, 6.62], [-6.29, 1.92, 6.63], [-4.49, 0.88, 8.18], [-4.49, 3.43, 9.08], [-6.29, 0.87, 10.03], [-6.28, 3.42, 10.93], [-4.49, 2.38, 12.47], [-4.49, 4.45, 12.49], [-6.28, 1.02, 15.53], [-6.28, 3.1, 15.54], [-4.49, 2.05, 17.09], [-4.49, 4.6, 17.99], [-6.28, 2.05, 18.94], [-6.28, 4.6, 19.84], [-4.49, 3.56, 21.39], [-4.49, 0.54, 21.4], [-6.28, 2.2, 24.45], [-6.28, 4.28, 24.46], [-4.49, 3.23, 26.01], [-4.5, 0.68, 26.95], [-6.28, 3.23, 27.86], [-6.28, 0.69, 28.83], [-4.46, 4.52, 30.27], [-4.45, 1.94, 30.27], [-5.96, 0.61, 43.78], [-6.5, 3.16, 40.05], [-6.49, 0.61, 36.31], [-6.28, 3.22, 32.51], [-2.37, 3.16, 43.78], [-2.91, 0.61, 40.05], [-2.9, 3.17, 36.33], [-2.69, 0.66, 32.63]], "relaxed_positions_A": [[-2.69, 4.94, 6.62], [-2.7, 1.92, 6.63], [-0.9, 0.88, 8.18], [-0.9, 3.43, 9.08], [-2.69, 0.87, 10.03], [-2.69, 3.42, 10.93], [-0.9, 2.38, 12.47], [-0.9, 4.45, 12.49], [-2.69, 1.02, 15.53], [-2.69, 3.1, 15.54], [-0.9, 2.05, 17.09], [-0.9, 4.6, 17.99], [-2.69, 2.05, 18.94], [-2.69, 4.6, 19.84], [-0.9, 3.56, 21.39], [-0.9, 0.54, 21.4], [-2.69, 2.2, 24.45], [-2.69, 4.28, 24.46], [-0.9, 3.23, 26.01], [-0.88, 0.68, 26.96], [-2.69, 3.23, 27.83], [-2.69, 0.68, 28.78], [-0.93, 4.51, 30.27], [-0.93, 1.95, 30.27], [-6.28, 4.94, 6.62], [-6.29, 1.92, 6.63], [-4.49, 0.88, 8.18], [-4.49, 3.43, 9.08], [-6.29, 0.87, 10.03], [-6.28, 3.42, 10.93], [-4.49, 2.38, 12.47], [-4.49, 4.45, 12.49], [-6.28, 1.02, 15.53], [-6.28, 3.1, 15.54], [-4.49, 2.05, 17.09], [-4.49, 4.6, 17.99], [-6.28, 2.05, 18.94], [-6.28, 4.6, 19.84], [-4.49, 3.56, 21.39], [-4.49, 0.54, 21.4], [-6.28, 2.2, 24.45], [-6.28, 4.28, 24.46], [-4.49, 3.23, 26.01], [-4.51, 0.68, 26.96], [-6.28, 3.23, 27.86], [-6.28, 0.68, 28.87], [-4.46, 4.51, 30.27], [-4.45, 1.95, 30.27], [-5.88, 0.65, 43.85], [-6.42, 3.19, 40.13], [-6.44, 0.65, 36.52], [-6.29, 3.22, 32.48], [-2.29, 3.2, 43.85], [-2.83, 0.65, 40.13], [-2.85, 3.2, 36.51], [-2.7, 0.67, 32.66]], "largest_force_eV_per_A": 0.022}, "notes_on_the_results": {"warnings": ["The Fermi level has reached r²SCAN's own conduction band, whose carriers hold it back, so the barriers are less sure. The edges are read just behind the relaxed atoms."]}, "run_times": ["structure search with the learned potential PET-MAD and D3 (56 atoms): 68 s on 16 vCPUs (AMD EPYC).", "r²SCAN+rVV10 potentials and edges of a bulk crystal in our DFT code (8 atoms): 7 s on 16 vCPUs (Intel Xeon).", "HSE06 band edges of a bulk crystal in our DFT code (8 atoms): 13 s on 16 vCPUs (Intel Xeon).", "r²SCAN+rVV10 relaxation of a slab in our DFT code, 2 runs (8 to 56 atoms): 54 to 892 s each on 16 vCPUs (Intel Xeon).", "r²SCAN+rVV10 single point of a slab in our DFT code, 2 runs (8 to 56 atoms): 31 to 693 s each on 16 vCPUs (Intel Xeon).", "r²SCAN+rVV10 relaxation of a slab in our DFT code (48 atoms): 59 s on 16 vCPUs (Intel Xeon).", "r²SCAN+rVV10 single point of a slab in our DFT code (48 atoms): 107 s on 16 vCPUs (Intel Xeon)."]}